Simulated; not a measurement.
{"material": "Fd-3m LiGa(110) on F-43m ScPtSb(110)", "family": "metals on semiconductors and insulators", "design": {"substrate": "ScPtSb", "film": "LiGa", "fit": 1}, "method": "One abrupt interface between two stoichiometric slabs in vacuum, at 0 K, with the film strained to the substrate. Indices are on the axes of each space group's standard setting. Each crystal was relaxed beforehand in r²SCAN+rVV10 in VASP. The learned potential PET-MAD ranked its faces and endings, and with D3 chose the arrangement, and but for magnetic metals and some other magnets set the film's thinning and inner displacements and each slab's far face, which DFT holds as they are. r²SCAN+rVV10 in our DFT code (PAW, 480 eV, dipole correction) relaxed up to 6 Å on each side of the interface, and the same atoms of each slab alone, for up to three pairs of endings. The values are those of the pair with the highest work of separation less the cost of its two cuts, which is the potential's less what the bare slabs gain in DFT. Band edges are those of the unstrained bulk crystals in HSE06, plus any spin–orbit shift from r²SCAN in VASP, lined up by the atoms' potentials in each slab's middle, and followed to the interface along any field there.", "check_against_measurements": {"summary": "The barriers were compared with published measurements on 249 pairs, whatever face was measured and with a pair's two barriers related by its measured gap, and were 0.45 eV off for electrons and 0.53 for holes (root mean square), with the largest misses on wide gaps. Their differences between two substrates under one metal beat predicting none, though for electrons only narrowly without the gaps of over 5 eV, but those between two metals on one substrate didn't: they were 0.44 eV off against 0.38, though 70% of those measured at 0.2 eV or more had the right sign. The works were compared with those of 62 pairs, mostly from liquid drops on ceramics or glass and then raised by 28% (the median by which the solid metals' calculated surface energies exceed their liquids' measured surface tensions), and were 0.76 J/m² too high on average, most of all on nitrides, SiC and diamond, and their differences were worse than predicting none (1.04 against 0.54 J/m²). The dipole is unchecked. Where two metals' barriers were calculated to differ by 0.65 eV or more, the measured difference was typically a third of that, so a ranking of metals is the calculation's, and may not hold in real contacts. The 25 electron barriers that were calculated at 0.6 eV or less, with 1.5 eV or more for holes, were 0.5 eV too low on average. About a fifth of the library was added after this comparison: most of its magnets, ordered alloys and semimetals, every crystal of over 24 atoms, and those with Pr, Nd or a noble gas. Eleven electron barriers with those metals, seven of them Cr's, were then 0.77 eV off, or 0.43 without Cr on BN, which was 2.2 eV too low. Three more were stopped unfinished.", "properties": {"electron barrier": {"bar": "missed, with an error in a change of substrate of 0.63 eV, against a bar of 0.40 and 1.31 for predicting no change", "least_change_taken_as_resolved": "0.65 eV"}, "hole barrier": {"bar": "missed, with an error in a change of substrate of 0.80 eV, against a bar of 0.40 and 1.71 for predicting no change", "least_change_taken_as_resolved": "0.8 eV"}}, "failed": {"a barrier's change between two metals on one substrate": "an error of 0.44 eV, against a bar of 0.40 and 0.38 for predicting no change", "work of separation": "an error in a change of 1.04 J/m², against a bar of 0.45 and 0.54 for predicting no change"}}, "known_limit": "Against measurements of liquid metals on crystals with a gap, this method's works of separation did worse than predicting no change. They are those of ideal, clean faces, and can be many times the measured ones, above all on diamond, SiC and nitrides. Our DFT code often warns that a k-mesh, which is shifted off Γ, lacks the crystal's symmetry. For 107 bulk crystals with that warning, the HSE06 gaps were within 0.1 eV of VASP's. Its effect on the slabs is untested.", "warnings": ["Nothing tests how far the two crystals would react in time, or whether this interface could be grown. Other faces, endings or oxygen contents can give very different values."], "caution": "Some of these results are doubtful; see the notes after them.", "substrate": {"formula": "ScPtSb", "space_group": "F-43m", "lattice_lengths_A": [6.338, 6.338, 6.338], "face": "(110)", "cells_in_the_ending": 1, "outer_planes_before_relaxing": "ScPtSb, ScPtSb at 2.2 Å", "on_the_relaxed_bare_face": "each element's outermost atom lies at a depth of 0.0 Å for Sb, 0.3 Å for Sc and 0.4 Å for Pt", "hse06_gap_eV": 0.78, "r2scan_rvv10_gap_without_spin_orbit_coupling_eV": 0.75, "spin_orbit_coupling_included": true, "bare_ionisation_energy_eV": 4.01, "bare_electron_affinity_eV": 3.23}, "film": {"formula": "LiGa", "space_group": "Fd-3m", "lattice_lengths_A": [6.139, 6.139, 6.139], "face": "(110)", "cells_in_the_ending": 1, "outer_planes_before_relaxing": "Li₂Ga₂, Li₂Ga₂ at 2.2 Å", "on_the_relaxed_bare_face": "each element's outermost atom lies at a depth of 0.0 Å for Li and 0.4 Å for Ga", "note": "The lattice lengths are the unstrained crystal's, and the bare levels the strained film's.", "bare_work_function_eV": 4.0}, "fit": "1 cell of LiGa(110) on 1 of ScPtSb(110), with [1-10] along [1-10], in 28.4 Å² and 54 atoms; the film is strained by +3.2% and +3.2% in the plane and −0.8% along its normal", "values": {"electron_barrier_eV": 0.45, "hole_barrier_eV": 0.32, "work_of_separation_J_per_m2": 2.25, "shortest_distance_across_A": 2.57, "interface_dipole_eV": 0.31}, "standard_errors": {}, "definitions": {"electron_barrier_eV": "The substrate's conduction edge less the Fermi level.", "hole_barrier_eV": "The Fermi level less the substrate's valence edge.", "work_of_separation_J_per_m2": "The energy to part the interface into two relaxed slabs, with the film still strained.", "shortest_distance_across_A": "The shortest distance between an atom of the substrate and one of the film.", "interface_dipole_eV": "How far joining raises the film's levels against the substrate's, from where a common vacuum level puts them."}, "search": ["the learned potential PET-MAD, with D3's dispersion, relaxed 32 placings, and has a work of separation of 2.37 J/m² for this one", "ScPtSb ends, before relaxing and in one cell of its face, in ScPtSb, ScPtSb at 2.2 Å", "LiGa ends, before relaxing and in one cell of its face, in Li₂Ga₂, Li₂Ga₂ at 2.2 Å"], "other_endings": [], "bonding": "shortest distance across 2.57 Å (Ga–Pt, the film's atom first); contacts within 1.17 times their covalent radii and 0.7 Å of both atoms' shortest: Ga–Pt 3.5 per nm² at 2.57 Å, Li–Pt 3.5 per nm² at 2.63 Å, Li–Sb 10.6 per nm² at 2.77–2.97 Å, Ga–Sc 10.6 per nm² at 2.82–3.13 Å, Li–Sc 3.5 per nm² at 2.90 Å, Ga–Sb 3.5 per nm² at 2.94 Å", "structure": {"cell_A": [[4.482, 0.0, 0.0], [0.0, 6.338, 0.0], [0.0, 0.0, 48.0]], "symbols": "Sc Pt Sb Sc Pt Sb Sc Pt Sb Sc Pt Sb Sc Pt Sb Sc Pt Sb Sc Pt Sb Sc Pt Sb Sc Pt Sb Sc Pt Sb Li Li Ga Ga Li Li Ga Ga Li Li Ga Ga Li Li Ga Ga Li Li Ga Ga Li Li Ga Ga", "substrate_atoms": 30, "positions_from_the_learned_potential_A": [[2.24, 3.08, 7.51], [0.0, 1.5, 7.59], [2.24, 6.24, 7.23], [0.0, 6.32, 9.64], [2.24, 4.74, 9.66], [0.0, 3.18, 9.66], [2.24, 3.17, 11.89], [0.0, 1.58, 11.89], [2.24, 0.0, 11.89], [0.0, 0.0, 14.13], [2.24, 4.75, 14.13], [0.0, 3.17, 14.13], [2.24, 3.17, 16.37], [0.0, 1.58, 16.37], [2.24, 0.0, 16.37], [0.0, 0.0, 18.61], [2.24, 4.75, 18.61], [0.0, 3.17, 18.61], [2.24, 3.17, 20.85], [0.0, 1.58, 20.85], [2.24, 0.0, 20.85], [0.0, 6.34, 23.08], [2.24, 4.75, 23.09], [4.48, 3.18, 23.08], [2.24, 3.17, 25.32], [0.0, 1.58, 25.3], [2.24, 6.32, 25.33], [0.0, 0.0, 27.51], [2.24, 4.76, 27.61], [0.0, 3.14, 27.53], [0.01, 6.06, 40.77], [2.25, 1.64, 40.76], [2.25, 4.54, 40.54], [0.01, 3.16, 40.54], [2.25, 3.02, 38.35], [0.01, 4.67, 38.35], [0.01, 1.45, 38.48], [2.25, 6.25, 38.47], [0.02, 6.25, 36.24], [2.26, 1.45, 36.24], [2.26, 4.66, 36.25], [0.02, 3.03, 36.25], [2.26, 3.06, 34.05], [0.02, 4.62, 34.12], [0.02, 1.48, 34.1], [2.26, 6.21, 34.08], [0.0, 6.17, 32.02], [2.25, 1.49, 31.85], [2.25, 4.66, 31.88], [0.01, 3.06, 31.98], [2.26, 2.86, 29.38], [0.03, 4.59, 29.86], [0.02, 1.44, 29.94], [2.26, 6.25, 29.69]], "relaxed_positions_A": [[2.24, 3.08, 7.51], [0.0, 1.5, 7.59], [2.24, 6.24, 7.23], [0.0, 6.32, 9.64], [2.24, 4.74, 9.66], [0.0, 3.18, 9.66], [2.24, 3.17, 11.89], [0.0, 1.58, 11.89], [2.24, 0.0, 11.89], [0.0, 0.0, 14.13], [2.24, 4.75, 14.13], [0.0, 3.17, 14.13], [2.24, 3.17, 16.37], [0.0, 1.58, 16.37], [2.24, 0.0, 16.37], [0.0, 0.0, 18.61], [2.24, 4.75, 18.61], [0.0, 3.17, 18.61], [2.24, 3.17, 20.85], [0.0, 1.58, 20.85], [2.24, 0.0, 20.85], [0.0, 6.33, 23.08], [2.24, 4.75, 23.1], [4.48, 3.17, 23.08], [2.24, 3.16, 25.33], [0.0, 1.57, 25.29], [2.24, 6.32, 25.33], [0.0, 0.01, 27.53], [2.25, 4.8, 27.6], [0.01, 3.14, 27.54], [0.0, 6.06, 40.85], [2.24, 1.65, 40.85], [2.25, 4.55, 40.62], [0.01, 3.17, 40.62], [2.25, 3.03, 38.43], [0.01, 4.68, 38.44], [0.01, 1.46, 38.56], [2.25, 6.26, 38.55], [0.01, 6.25, 36.33], [2.25, 1.46, 36.32], [2.25, 4.67, 36.33], [0.01, 3.04, 36.33], [2.25, 3.08, 34.11], [0.01, 4.63, 34.19], [0.01, 1.49, 34.15], [2.25, 6.22, 34.11], [0.01, 6.18, 32.08], [2.25, 1.5, 31.9], [2.25, 4.67, 31.91], [0.01, 3.1, 31.99], [2.25, 2.95, 29.47], [0.01, 4.64, 29.88], [0.01, 1.46, 29.96], [2.25, 6.27, 29.71]], "largest_force_eV_per_A": 0.017}, "notes_on_the_results": {"warnings": ["The slab of ScPtSb carries a field, by which its levels are put 0.16 eV lower at the interface than in its middle. The values are less sure for that.", "Alone, the slab of ScPtSb has states deep in its gap, as a face that isn't fully reconstructed does. Its bare levels, the dipole and the work may therefore be far from a real surface's, and so may the line-up where the crystals hardly bond."]}, "run_times": ["structure search with the learned potential PET-MAD and D3 (54 atoms): 130 s on 16 vCPUs (AMD EPYC).", "r²SCAN+rVV10 potentials and edges of a bulk crystal in our DFT code (3 atoms): 5 s on 16 vCPUs (AMD EPYC).", "HSE06 band edges of a bulk crystal in our DFT code (3 atoms): 10 s on 16 vCPUs (AMD EPYC).", "r²SCAN+rVV10 relaxation of a slab in our DFT code, 3 runs (24 to 54 atoms): 22 to 108 s each on 16 vCPUs (AMD EPYC).", "r²SCAN+rVV10 single point of a slab in our DFT code, 3 runs (24 to 54 atoms): 56 to 164 s each on 16 vCPUs (AMD EPYC, Intel Xeon)."]}